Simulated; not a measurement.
{"material": "C2/m Ga₄GeO₈(001) on Cmcm CaPtO₃(011)", "family": "junctions of semiconductors and insulators", "design": {"substrate": "CaPtO3", "film": "Ga4GeO8", "fit": 1}, "method": "One abrupt interface between two stoichiometric slabs in vacuum, at 0 K, with the film strained to the substrate. Indices are on the axes of each space group's standard setting. Each crystal was relaxed beforehand in r²SCAN+rVV10 in VASP. The learned potential PET-MAD ranked its faces and endings, and with D3 chose the arrangement, and but for magnetic metals and some other magnets set the film's thinning and inner displacements and each slab's far face, which DFT holds as they are. r²SCAN+rVV10 in our DFT code (PAW, 480 eV, dipole correction) relaxed up to 6 Å on each side of the interface, and the same atoms of each slab alone, for up to three pairs of endings. The values are those of the pair with the highest work of separation less the cost of its two cuts, which is the potential's less what the bare slabs gain in DFT. Band edges are those of the unstrained bulk crystals in HSE06, plus any spin–orbit shift from r²SCAN in VASP, lined up by the atoms' potentials in each slab's middle, and followed to the interface along any field there.", "check_against_measurements": {"summary": "The valence offsets were compared with published measurements on 103 pairs, whatever face was measured, and the conduction offsets on 40, many of them derived from measured gaps. They were 0.91 and 0.93 eV off (root mean square). Half of the valence offsets were within 0.38 eV, but 19 missed by over 1 eV, and the worst by 3.9 eV. Sorted afterwards, those with a face that is said to be made neutral by a partly filled plane, or with a warning of a field, did no better than predicting no change, and those with a gap of over 6 eV were about 1.2 eV off. The work and the dipole are unchecked. About a fifth of the library was added after this comparison: most of its magnets, ordered alloys and semimetals, every crystal of over 24 atoms, and those with Pr, Nd or a noble gas.", "properties": {"valence offset": {"bar": "missed, with a mean error in a change of 0.92 eV, against a bar of 0.35 and 1.76 for predicting no change", "least_change_taken_as_resolved": "0.95 eV"}, "conduction offset": {"bar": "missed, with a mean error in a change of 0.70 eV, against a bar of 0.35 and 1.42 for predicting no change", "least_change_taken_as_resolved": "0.95 eV"}}}, "known_limit": "Our DFT code often warns that a k-mesh, which is shifted off Γ, lacks the crystal's symmetry. For 107 bulk crystals with that warning, the HSE06 gaps were within 0.1 eV of VASP's. Its effect on the slabs is untested.", "warnings": ["Nothing tests how far the two crystals would react in time, or whether this interface could be grown. Other faces, endings or oxygen contents can give very different values."], "caution": "Some of these results are doubtful; see the notes after them.", "substrate": {"formula": "CaPtO3", "space_group": "Cmcm", "lattice_lengths_A": [3.142, 9.849, 7.357], "face": "(011)", "cells_in_the_ending": 1, "outer_planes_before_relaxing": "O₂, O at 0.6 Å, Ca₂Pt₂ at 1.0 Å, O at 1.5 Å", "on_the_relaxed_bare_face": "each element's outermost atom lies at a depth of 0.0 Å for O, 0.8 Å for Ca and 0.9 Å for Pt", "hse06_gap_eV": 3.11, "r2scan_rvv10_gap_without_spin_orbit_coupling_eV": 1.64, "spin_orbit_coupling_included": true, "bare_ionisation_energy_eV": 7.15, "bare_electron_affinity_eV": 4.04}, "film": {"formula": "Ga4GeO8", "space_group": "C2/m", "lattice_lengths_A": [12.183, 3.007, 9.402], "face": "(001)", "cells_in_the_ending": 1, "outer_planes_before_relaxing": "O, Ga at 0.8 Å, GaO at 1.3 Å, O at 1.9 Å", "on_the_relaxed_bare_face": "each element's outermost atom lies at a depth of 0.0 Å for O, 0.9 Å for Ga and 3.4 Å for Ge", "note": "The lattice lengths are the unstrained crystal's, and the bare levels the strained film's.", "hse06_gap_eV": 4.25, "r2scan_rvv10_gap_without_spin_orbit_coupling_eV": 3.02, "spin_orbit_coupling_included": true, "bare_ionisation_energy_eV": 9.15, "bare_electron_affinity_eV": 4.9}, "fit": "2 cells of Ga₄GeO₈(001) on 1 of CaPtO₃(011), with [010] along [100], in 38.6 Å² and 158 atoms; the film is strained by +4.5% and +0.9% in the plane and −1.6% along its normal", "values": {"valence_offset_eV": -1.3, "conduction_offset_eV": -0.16, "work_of_separation_J_per_m2": 2.44, "shortest_distance_across_A": 1.91, "interface_dipole_eV": 0.7, "alignment": "staggered (type II), with the lower conduction edge in Ga₄GeO₈ and the higher valence edge in CaPtO₃"}, "standard_errors": {}, "definitions": {"valence_offset_eV": "The film's valence edge less the substrate's.", "conduction_offset_eV": "The film's conduction edge less the substrate's.", "work_of_separation_J_per_m2": "The energy to part the interface into two relaxed slabs, with the film still strained.", "shortest_distance_across_A": "The shortest distance between an atom of the substrate and one of the film.", "interface_dipole_eV": "How far joining raises the film's levels against the substrate's, from where a common vacuum level puts them."}, "search": ["the learned potential PET-MAD, with D3's dispersion, relaxed 32 placings, and has a work of separation of 2.37 J/m² for this one", "CaPtO₃ ends, before relaxing and in one cell of its face, in O₂, O at 0.6 Å, Ca₂Pt₂ at 1.0 Å, O at 1.5 Å", "Ga₄GeO₈ ends, before relaxing and in one cell of its face, in O, Ga at 0.8 Å, GaO at 1.3 Å, O at 1.9 Å"], "other_endings": [], "bonding": "shortest distance across 1.91 Å (Ga–O, the film's atom first); contacts within 1.17 times their covalent radii and 0.7 Å of both atoms' shortest: Ga–O 5.2 per nm² at 1.91–2.08 Å, O–Pt 2.6 per nm² at 2.08 Å, O–Ca 7.8 per nm² at 2.26–2.73 Å", "structure": {"cell_A": [[3.142, 0.0, 0.0], [0.0, 12.293, 0.0], [0.0, 0.0, 60.48]], "symbols": "O O O Ca Pt Pt Ca O O O O O O Ca Pt Pt Ca O O O O O O Ca Pt Pt Ca O O O O O O Ca Pt Pt Ca O O O O O O Ca Pt Pt Ca O O O O O O Ca Pt Pt Ca O O O O O O Ca Pt Pt Ca O O O O O O Ca Pt Pt Ca O O O O Ga O Ga O O Ge O O Ga O Ga O O Ga O Ga O O Ge O O Ga O Ga O O Ga O Ga O O Ge O O Ga O Ga O O Ga O Ga O O Ge O O Ga O Ga O O Ga O Ga O O Ge O O Ga O Ga O O Ga O Ga O O Ge O O Ga O Ga O", "substrate_atoms": 80, "positions_from_the_learned_potential_A": [[1.57, 2.18, 7.53], [3.14, 4.69, 7.47], [3.14, 7.94, 7.93], [1.57, 0.0, 8.6], [0.0, 3.03, 8.46], [1.57, 9.11, 8.41], [1.57, 5.94, 8.36], [3.14, 10.44, 8.69], [3.14, 1.27, 9.49], [1.57, 3.84, 9.53], [0.0, 6.23, 10.37], [1.57, 8.82, 10.4], [1.57, 11.92, 10.96], [3.14, 3.97, 11.38], [1.57, 7.05, 11.38], [3.14, 0.86, 11.43], [0.0, 10.12, 11.46], [1.57, 2.08, 11.91], [1.57, 5.31, 12.39], [0.0, 7.87, 12.42], [1.57, 10.2, 13.32], [3.14, 0.47, 13.38], [3.14, 3.63, 13.88], [1.57, 7.92, 14.36], [0.0, 11.01, 14.36], [1.57, 4.86, 14.36], [1.57, 1.8, 14.37], [0.0, 6.09, 14.85], [0.0, 9.25, 15.35], [1.57, 11.82, 15.4], [3.14, 1.85, 16.27], [1.57, 4.41, 16.33], [1.57, 7.58, 16.83], [3.14, 11.87, 17.3], [1.57, 2.66, 17.31], [0.0, 8.81, 17.31], [0.0, 5.74, 17.32], [1.57, 10.03, 17.79], [1.57, 0.9, 18.29], [0.0, 3.47, 18.35], [1.57, 5.79, 19.22], [0.0, 8.36, 19.27], [0.0, 11.52, 19.77], [1.57, 3.52, 20.25], [0.0, 6.6, 20.26], [1.57, 0.46, 20.26], [1.57, 9.69, 20.26], [0.0, 1.68, 20.74], [0.0, 4.85, 21.24], [1.57, 7.41, 21.3], [0.0, 9.74, 22.17], [1.57, 0.01, 22.22], [1.57, 3.18, 22.72], [3.14, 7.47, 23.2], [1.57, 10.55, 23.2], [0.0, 4.4, 23.2], [0.0, 1.34, 23.21], [1.57, 5.63, 23.69], [1.57, 8.79, 24.19], [0.0, 11.36, 24.24], [1.57, 1.38, 25.15], [0.02, 3.94, 25.16], [3.13, 7.17, 25.66], [1.55, 11.44, 26.18], [0.0, 2.2, 26.18], [1.56, 8.38, 26.13], [1.59, 5.3, 26.13], [3.13, 9.61, 26.62], [3.1, 0.45, 27.2], [1.58, 3.04, 27.18], [0.07, 5.36, 27.99], [1.52, 7.95, 28.06], [1.58, 11.15, 28.79], [0.01, 3.24, 29.09], [1.64, 6.2, 29.02], [0.03, 0.12, 29.18], [3.01, 9.25, 29.12], [1.56, 1.37, 29.55], [1.61, 4.57, 30.19], [0.1, 7.0, 29.98], [0.75, 7.94, 53.01], [0.75, 6.44, 52.0], [0.75, 4.49, 52.28], [2.32, 3.37, 52.1], [2.32, 6.58, 50.99], [0.75, 8.83, 50.3], [2.32, 7.81, 49.58], [0.75, 6.78, 48.98], [2.32, 8.64, 47.94], [0.75, 5.81, 47.45], [2.32, 4.84, 47.27], [0.75, 9.06, 46.85], [0.75, 7.12, 46.08], [0.75, 3.12, 45.51], [2.32, 7.32, 44.74], [2.32, 5.39, 44.33], [0.75, 4.42, 44.15], [0.75, 7.74, 43.65], [0.75, 3.49, 42.55], [0.75, 8.53, 42.01], [2.32, 7.42, 41.47], [2.32, 3.18, 40.38], [2.32, 6.5, 39.88], [0.75, 5.53, 39.7], [0.75, 3.6, 39.29], [2.32, 7.8, 38.51], [2.32, 3.8, 37.95], [0.75, 8.01, 37.18], [0.75, 6.07, 36.76], [2.32, 5.11, 36.58], [2.31, 8.31, 36.03], [2.36, 4.05, 35.01], [2.3, 9.24, 34.45], [0.69, 8.35, 33.69], [0.77, 4.31, 32.98], [0.65, 7.49, 31.94], [2.22, 6.51, 32.24], [2.33, 4.6, 31.96], [1.07, 9.13, 31.02], [2.32, 1.8, 53.01], [2.32, 0.29, 52.0], [2.32, 10.64, 52.28], [0.75, 9.51, 52.1], [0.75, 0.43, 50.99], [2.32, 2.68, 50.3], [0.75, 1.67, 49.58], [2.32, 0.63, 48.98], [0.75, 2.5, 47.94], [2.32, 11.96, 47.45], [0.75, 10.99, 47.27], [2.32, 2.91, 46.85], [2.32, 0.97, 46.08], [2.32, 9.27, 45.51], [0.75, 1.18, 44.74], [0.75, 11.54, 44.33], [2.32, 10.57, 44.15], [2.32, 1.59, 43.65], [2.32, 9.64, 42.55], [2.32, 2.38, 42.01], [0.75, 1.28, 41.47], [0.75, 9.33, 40.38], [0.75, 0.35, 39.88], [2.32, 11.68, 39.7], [2.32, 9.74, 39.29], [0.75, 1.65, 38.51], [0.75, 9.95, 37.95], [2.32, 1.86, 37.18], [2.32, 12.22, 36.76], [0.75, 11.25, 36.58], [0.74, 2.29, 36.09], [0.74, 10.26, 35.09], [0.81, 3.12, 34.45], [1.3, 1.7, 33.57], [2.33, 10.51, 33.07], [1.17, 1.63, 31.72], [0.33, 12.21, 31.23], [0.76, 10.6, 32.08], [2.75, 2.63, 31.36]], "relaxed_positions_A": [[1.57, 2.18, 7.53], [3.14, 4.69, 7.47], [3.14, 7.94, 7.93], [1.57, 0.0, 8.6], [0.0, 3.03, 8.46], [1.57, 9.11, 8.41], [1.57, 5.94, 8.36], [3.14, 10.44, 8.69], [3.14, 1.27, 9.49], [1.57, 3.84, 9.53], [0.0, 6.23, 10.37], [1.57, 8.82, 10.4], [1.57, 11.92, 10.96], [3.14, 3.97, 11.38], [1.57, 7.05, 11.38], [3.14, 0.86, 11.43], [0.0, 10.12, 11.46], [1.57, 2.08, 11.91], [1.57, 5.31, 12.39], [0.0, 7.87, 12.42], [1.57, 10.2, 13.32], [3.14, 0.47, 13.38], [3.14, 3.63, 13.88], [1.57, 7.92, 14.36], [0.0, 11.01, 14.36], [1.57, 4.86, 14.36], [1.57, 1.8, 14.37], [0.0, 6.09, 14.85], [0.0, 9.25, 15.35], [1.57, 11.82, 15.4], [3.14, 1.85, 16.27], [1.57, 4.41, 16.33], [1.57, 7.58, 16.83], [3.14, 11.87, 17.3], [1.57, 2.66, 17.31], [0.0, 8.81, 17.31], [0.0, 5.74, 17.32], [1.57, 10.03, 17.79], [1.57, 0.9, 18.29], [0.0, 3.47, 18.35], [1.57, 5.79, 19.22], [0.0, 8.36, 19.27], [0.0, 11.52, 19.77], [1.57, 3.52, 20.25], [0.0, 6.6, 20.26], [1.57, 0.46, 20.26], [1.57, 9.69, 20.26], [0.0, 1.68, 20.74], [0.0, 4.85, 21.24], [1.57, 7.41, 21.3], [0.0, 9.74, 22.17], [1.57, 0.01, 22.22], [1.57, 3.18, 22.72], [3.14, 7.47, 23.2], [1.57, 10.55, 23.2], [0.0, 4.4, 23.2], [0.0, 1.34, 23.21], [1.57, 5.63, 23.69], [1.57, 8.79, 24.19], [0.0, 11.36, 24.24], [1.57, 1.38, 25.15], [0.02, 3.94, 25.17], [3.13, 7.16, 25.67], [1.55, 11.42, 26.17], [0.0, 2.2, 26.18], [1.56, 8.38, 26.14], [1.59, 5.3, 26.14], [3.13, 9.61, 26.62], [3.1, 0.44, 27.2], [1.58, 3.03, 27.19], [0.07, 5.36, 28.0], [1.53, 7.95, 28.07], [1.58, 11.15, 28.8], [0.01, 3.23, 29.09], [1.64, 6.19, 29.02], [0.04, 0.12, 29.17], [3.03, 9.24, 29.11], [1.57, 1.35, 29.54], [1.62, 4.56, 30.18], [0.1, 6.98, 29.99], [0.74, 7.94, 53.0], [0.74, 6.43, 51.99], [0.74, 4.48, 52.27], [2.31, 3.36, 52.09], [2.31, 6.57, 50.98], [0.74, 8.82, 50.29], [2.31, 7.81, 49.57], [0.74, 6.77, 48.97], [2.31, 8.63, 47.93], [0.74, 5.8, 47.44], [2.31, 4.84, 47.26], [0.74, 9.05, 46.84], [0.74, 7.11, 46.07], [0.74, 3.11, 45.5], [2.31, 7.31, 44.73], [2.31, 5.38, 44.32], [0.74, 4.41, 44.14], [0.74, 7.73, 43.64], [0.74, 3.48, 42.54], [0.74, 8.52, 42.0], [2.31, 7.42, 41.46], [2.31, 3.17, 40.37], [2.31, 6.49, 39.87], [0.74, 5.52, 39.69], [0.74, 3.59, 39.28], [2.31, 7.79, 38.5], [2.31, 3.8, 37.94], [0.74, 8.0, 37.17], [0.74, 6.07, 36.75], [2.31, 5.1, 36.57], [2.3, 8.29, 36.03], [2.35, 4.04, 35.0], [2.28, 9.22, 34.45], [0.67, 8.34, 33.68], [0.76, 4.3, 32.97], [0.63, 7.47, 31.94], [2.2, 6.49, 32.24], [2.32, 4.58, 31.95], [1.08, 9.12, 31.03], [2.31, 1.79, 53.0], [2.31, 0.29, 51.99], [2.31, 10.63, 52.27], [0.74, 9.5, 52.09], [0.74, 0.43, 50.98], [2.31, 2.67, 50.29], [0.74, 1.66, 49.57], [2.31, 0.62, 48.97], [0.74, 2.49, 47.93], [2.31, 11.95, 47.44], [0.74, 10.98, 47.26], [2.31, 2.9, 46.84], [2.31, 0.96, 46.07], [2.31, 9.26, 45.5], [0.74, 1.17, 44.73], [0.74, 11.53, 44.32], [2.31, 10.56, 44.14], [2.31, 1.58, 43.64], [2.31, 9.63, 42.54], [2.31, 2.38, 42.0], [0.74, 1.27, 41.46], [0.74, 9.32, 40.37], [0.74, 0.34, 39.87], [2.31, 11.67, 39.69], [2.31, 9.73, 39.28], [0.74, 1.65, 38.5], [0.74, 9.94, 37.94], [2.31, 1.85, 37.17], [2.31, 12.21, 36.75], [0.74, 11.24, 36.57], [0.73, 2.28, 36.08], [0.74, 10.24, 35.09], [0.81, 3.11, 34.44], [1.31, 1.69, 33.57], [2.32, 10.5, 33.07], [1.19, 1.6, 31.71], [0.33, 12.19, 31.22], [0.75, 10.59, 32.08], [2.77, 2.6, 31.36]], "largest_force_eV_per_A": 0.057}, "notes_on_the_results": {"warnings": ["Alone, the slab of CaPtO₃ carries a field, by which its bare levels were moved 0.16 eV.", "Alone, the slab of CaPtO₃ has states deep in its gap, as a face that isn't fully reconstructed does. Its bare levels, the dipole and the work may therefore be far from a real surface's, and so may the line-up where the crystals hardly bond.", "The joined cell has next to no gap in r²SCAN, so the offsets depend on how the states there are filled.", "The joined cell has rearranged, moving an atom of Ga in Ga₄GeO₈ by 1.4 Å, and another search could end elsewhere."]}, "run_times": ["structure search with the learned potential PET-MAD and D3 (158 atoms): 310 s on 16 vCPUs (AMD EPYC).", "r²SCAN+rVV10 potentials and edges of a bulk crystal in our DFT code, 2 runs (10 to 13 atoms): 5 to 10 s each on 16 vCPUs (AMD EPYC, Intel Xeon).", "HSE06 band edges of a bulk crystal in our DFT code, 2 runs (10 to 13 atoms): 6 to 13 s each on 16 vCPUs (AMD EPYC, Intel Xeon).", "r²SCAN+rVV10 relaxation of a slab in our DFT code, 3 runs (78 to 158 atoms): 123 to 845 s each on 16 vCPUs (Intel Xeon).", "r²SCAN+rVV10 single point of a slab in our DFT code, 3 runs (78 to 158 atoms): 44 to 633 s each on 16 vCPUs (Intel Xeon)."]}